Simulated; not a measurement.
{"subject": "Diffusion of the Ti interstitial along the (131) twin boundary of TiSi2 (C54)", "series": ["Interstitials diffusing along the (131) twin boundary of TiSi2 (C54), in which the moving element changes", "Diffusion of the Ti interstitial along grain boundaries of TiSi2 (C54), in which the boundary changes"], "method": "Plane-wave PAW r²SCAN, at a cutoff of 360 eV, with no spin–orbit coupling, zero-point energy, tunnelling or entropy. The periodic cell has 144 sites and one defect, 8.3 Å from its images. Its size is fixed, as are the atoms at its second boundary, 13.7 Å away. The perfect crystal's cell has 96 sites, and meshes that are about as dense. The perfect crystal's lowest form was also relaxed in r²SCAN in a cell of 384 sites. That changes its lowest energy by -0.21 eV in r²SCAN, and the segregation energies count from there. PBEsol and RPBE take r²SCAN's change. The perfect crystal's barriers are still the smaller cell's. A learned potential proposed the defect's forms and the hops between them, some of several atoms at once, within about 4.5 Å of the boundary. An optimiser of ours then relaxed on r²SCAN's forces the forms that might be lowest, and the forms and saddles of the lowest routes, aiming at 0.03 eV/Å, on 5 k-points and with a Gaussian smearing of 0.25 eV. Those runs had no spin. Hops in which atoms pass from site to site in a ring round the cell, or that take an antisite about half its width from the rest of the defect, were left out. Each relaxed hop was traced from end to end, in steps that move no atom by more than about 1 Å, so a short one may have no points but its ends and its top. No frequencies were calculated. Each energy is a single point on 27 k-points, with a search for lower electronic states, extrapolated from a smearing of 0.15 eV. There the program solves a few k-points and interpolates to the rest, and the search's trials take a coarser mesh. The other methods are such single points on r²SCAN's deciding structures, on 27 k-points, scaled to their own volume of TiSi2: PBEsol (330 eV, lengths × 0.996) and RPBE (330 eV, lengths × 1.0114). Lengths, charges and moments are r²SCAN's. A route is a chain of hops that carries the defect on without end, at least partly along the named direction, and its migration barrier is its highest point over that defect's lowest form. Forms with Ti on the other element's site, beside an extra atom of that, were sought too, and a barrier counts from one if it's lowest. Hops to them weren't sought systematically, though any that turned up count, and that atom wasn't followed away. The clean boundary has the crystal's composition, and a strongly bound defect may mean that a real one doesn't. Each migration barrier counts from the lowest state in its own cell, so where the boundary binds the mover it can have a higher one than the crystal and still carry more.", "known_errors": "In random cases without a gap, a second search, twice as hard and on another potential, changed the easiest direction's value by 0.03 eV on average (2% of the mean value), and by over 0.1 eV in 4 of 32, and the other direction's by 0.02 eV on average (1% of the mean value), and by over 0.1 eV in 3 of 32. In tests, mostly of metals' grain boundaries, a new search in a cell of about twice the area changed the easiest direction's value by 0.15 eV on average (8% of the mean value), and by over 0.1 eV in 7 of 12, and the other direction's by 0.13 eV on average (6% of the mean value), and by over 0.1 eV in 3 of 11. One ordered boundary or interface at 0 K isn't a real one, which is more disordered and has many routes. ", "lab_check": "Too few measurements could be compared to pass or fail our migration barriers in conducting compounds. The mean error of r²SCAN was 1.56 eV for 3 loosely measured activation energies of guests in films of TiN (205% of their size, with all of ours too high). Such measurements disagree widely, and a film may have open gaps between its grains.", "clean_boundary": {"method": "r²SCAN", "crystal": "C54", "disorientation_deg": 66.71, "energy_J_m2": 0.543, "excess_volume_A": -0.03, "work_of_separation_J_m2": 3.09, "roomiest_hole_radius_A": 1.89, "roomiest_hole_radius_in_the_bulk_A": 1.74, "repeat_in_coincidence_cells": 1, "found_by": "A search of 1,175 trials on interatomic potentials, ranked by the learned PET-MAD, varied the grains' slide, the boundary's number of atoms and its repeat, at the crystal's composition. r²SCAN relaxed the lowest candidates, and this is the lowest of those that ended soundly, or the simplest that ties with it."}, "doubts": ["Some of these results are doubtful; see the notes after them."], "in_the_perfect_crystal": [{"defect": "the Ti interstitial", "searched": {"PET-MAD": {"starts": 174, "forms": 8, "paths": 549}, "r²SCAN": {"forms": 6, "paths": 5, "further_tops_looked_at": 14}}, "forms": [{"form": "A", "atoms_between_sites": ["Si", "Si", "Ti"], "Ti_atom_farthest_off_a_site": {"neighbours_A": {"Si": [2.4, 2.4, 2.67, 2.67, 2.69, 2.69], "Ti": [2.5, 2.51]}, "next_atom_beyond_those_A": 3.35, "Voronoi_volume_A3": 14.2, "from_the_nearest_Ti_site_A": 2.32, "Bader_charge_e": 0.91}, "host_atoms_well_off_their_sites": 3, "over_the_lowest_form_eV": {"r²SCAN": 0.0}}, {"form": "B", "antisites": ["Ti on Si"], "atoms_between_sites": ["Si", "Si"], "Ti_atom_farthest_off_a_site": {"neighbours_A": {"Si": [2.36, 2.42, 2.47, 2.73, 2.76, 2.79, 2.93], "Ti": [2.45, 2.76, 2.81, 2.83]}, "next_atom_beyond_those_A": 3.5, "Voronoi_volume_A3": 13.5, "from_the_nearest_Ti_site_A": 2.3, "Bader_charge_e": 0.97}, "host_atoms_well_off_their_sites": 3, "over_the_lowest_form_eV": {"r²SCAN": 0.46}}, {"form": "C", "antisites": ["Ti on Si"], "atoms_between_sites": ["Si", "Si"], "Ti_atom_farthest_off_a_site": {"neighbours_A": {"Si": [2.56, 2.58, 2.66, 2.67, 2.75, 2.91, 3.05, 3.13, 3.25], "Ti": [2.57, 2.65, 2.67, 2.89, 2.89]}, "next_atom_beyond_those_A": 4.05, "Voronoi_volume_A3": 14.2, "from_the_nearest_Ti_site_A": 2.44}, "host_atoms_well_off_their_sites": 3, "over_the_lowest_form_eV": {"r²SCAN": 0.47}}, {"form": "D", "antisites": ["Ti on Si"], "atoms_between_sites": ["Si", "Si"], "Ti_atom_farthest_off_a_site": {"neighbours_A": {"Si": [2.47, 2.61, 2.63, 2.64, 2.65, 2.85, 2.86], "Ti": [2.56, 2.58, 2.61, 2.93, 2.97]}, "next_atom_beyond_those_A": 3.4, "Voronoi_volume_A3": 13.6, "from_the_nearest_Ti_site_A": 2.35}, "host_atoms_well_off_their_sites": 3, "over_the_lowest_form_eV": {"r²SCAN": 0.49}}, {"form": "E", "antisites": ["Ti on Si"], "atoms_between_sites": ["Si", "Si"], "Ti_atom_farthest_off_a_site": {"neighbours_A": {"Si": [2.37, 2.48, 2.53, 2.66, 2.74], "Ti": [2.52, 2.58, 2.72, 2.79]}, "next_atom_beyond_those_A": 3.12, "Voronoi_volume_A3": 13.7, "from_the_nearest_Ti_site_A": 2.37}, "host_atoms_well_off_their_sites": 3, "over_the_lowest_form_eV": {"r²SCAN": 0.75}}, {"form": "F", "atoms_between_sites": ["Si", "Si", "Ti"], "Ti_atom_farthest_off_a_site": {"neighbours_A": {"Si": [2.38, 2.43, 2.6, 2.67, 2.74, 2.98], "Ti": [2.42, 2.6]}, "next_atom_beyond_those_A": 3.14, "Voronoi_volume_A3": 14.7, "from_the_nearest_Ti_site_A": 2.17}, "host_atoms_well_off_their_sites": 3, "over_the_lowest_form_eV": {"r²SCAN": 1.16}}], "main_hops": [{"hop": 1, "between_forms": ["A", "B"], "atoms_that_move_A": [["Ti", 1.14], ["Si", 1.06], ["Si", 1.06]], "Ti_at_the_top": {"neighbours_A": {"Si": [2.35, 2.41, 2.52, 2.77, 2.83], "Ti": [2.44, 2.68, 2.86, 2.95]}, "next_atom_beyond_those_A": 2.99, "Voronoi_volume_A3": 13.8}, "top_over_its_two_ends_eV": {"r²SCAN": [0.53, 0.06]}, "top_over_the_lowest_form_eV": {"r²SCAN": 0.53}}, {"hop": 2, "between_forms": ["E", "C"], "atoms_that_move_A": [["Si", 1.26], ["Si", 1.23], ["Si", 0.93]], "Si_at_the_top": {"neighbours_A": {"Si": [2.24, 2.28, 2.4, 2.69], "Ti": [2.44, 2.54, 2.61, 2.71]}, "next_atom_beyond_those_A": 2.96, "Voronoi_volume_A3": 12.9, "Bader_charge_e": -0.86}, "top_over_its_two_ends_eV": {"r²SCAN": [0.09, 0.37]}, "top_over_the_lowest_form_eV": {"r²SCAN": 0.84}}, {"hop": 3, "between_forms": ["B", "C"], "atoms_that_move_A": [["Si", 1.98], ["Si", 1.62], ["Si", 1.29], ["Si", 0.99], ["Ti", 0.95]], "Si_at_the_top": {"neighbours_A": {"Si": [2.21, 2.24, 2.29, 2.32], "Ti": [2.52, 2.55, 2.59, 2.83]}, "next_atom_beyond_those_A": 3.37, "Voronoi_volume_A3": 12.3, "Bader_charge_e": -0.99}, "top_over_its_two_ends_eV": {"r²SCAN": [0.58, 0.57]}, "top_over_the_lowest_form_eV": {"r²SCAN": 1.04}}, {"hop": 4, "between_forms": ["A", "E"], "atoms_that_move_A": [["Si", 1.9], ["Ti", 1.16], ["Si", 1.13], ["Si", 1.01]], "Si_at_the_top": {"neighbours_A": {"Si": [2.24, 2.33, 2.58], "Ti": [2.42, 2.42, 2.54, 2.78]}, "next_atom_beyond_those_A": 2.95, "Voronoi_volume_A3": 13.3}, "top_over_its_two_ends_eV": {"r²SCAN": [1.08, 0.33]}, "top_over_the_lowest_form_eV": {"r²SCAN": 1.08}}], "lowest_route_in_any_direction": {"hops_in_a_repeat": 8, "repeat_A": 4.88, "highest_hop": 4, "migration_barrier_eV": {"r²SCAN": 1.08, "PBEsol": 1.09, "RPBE": 0.95}}}], "at_the_boundary": [{"defect": "the Ti interstitial", "searched": {"PET-MAD": {"starts": 360, "forms": 78, "paths": 1237}, "r²SCAN": {"forms": 16, "paths": 13, "further_tops_looked_at": 21}}, "forms": [{"form": "A", "atoms_between_sites": ["Si", "Si", "Ti"], "Ti_atom_farthest_off_a_site": {"height_A": 0.44, "neighbours_A": {"Si": [2.41, 2.43, 2.46, 2.51, 2.59, 2.76], "Ti": [2.86, 2.88, 2.98]}, "next_atom_beyond_those_A": 3.14, "Voronoi_volume_A3": 14.6, "from_the_nearest_Ti_site_A": 2.78, "Bader_charge_e": 1.09}, "host_atoms_well_off_their_sites": 2, "over_the_lowest_form_eV": {"r²SCAN": 0.0}}, {"form": "B", "atoms_between_sites": ["Si", "Ti"], "Ti_atom_farthest_off_a_site": {"height_A": 0.4, "neighbours_A": {"Si": [2.26, 2.37, 2.38, 2.41]}, "next_atom_beyond_those_A": 2.66, "Voronoi_volume_A3": 13.7, "from_the_nearest_Ti_site_A": 2.67, "Bader_charge_e": 1.03}, "host_atoms_well_off_their_sites": 2, "over_the_lowest_form_eV": {"r²SCAN": 0.31}}, {"form": "C", "atoms_between_sites": ["Si", "Si", "Ti"], "Ti_atom_farthest_off_a_site": {"height_A": 0.34, "neighbours_A": {"Si": [2.38, 2.52, 2.52, 2.56, 2.57, 2.81, 3.05], "Ti": [2.79, 2.92, 2.94]}, "next_atom_beyond_those_A": 3.35, "Voronoi_volume_A3": 15.0, "from_the_nearest_Ti_site_A": 2.67, "Bader_charge_e": 1.11}, "host_atoms_well_off_their_sites": 3, "over_the_lowest_form_eV": {"r²SCAN": 0.38}}, {"form": "D", "atoms_between_sites": ["Si", "Si", "Si", "Ti"], "Ti_atom_farthest_off_a_site": {"height_A": 0.36, "neighbours_A": {"Si": [2.41, 2.51, 2.51, 2.55, 2.56, 2.58], "Ti": [2.52]}, "next_atom_beyond_those_A": 2.85, "Voronoi_volume_A3": 14.2, "from_the_nearest_Ti_site_A": 2.48, "Bader_charge_e": 1.11}, "host_atoms_well_off_their_sites": 3, "over_the_lowest_form_eV": {"r²SCAN": 0.4}}, {"form": "E", "antisites": ["Ti on Si"], "atoms_between_sites": ["Si", "Si"], "Ti_atom_farthest_off_a_site": {"height_A": 0.11, "neighbours_A": {"Si": [2.44, 2.5, 2.6, 2.72, 2.72, 2.76, 2.92], "Ti": [2.59, 2.86, 2.96]}, "next_atom_beyond_those_A": 3.15, "Voronoi_volume_A3": 14.7, "from_the_nearest_Ti_site_A": 2.27, "Bader_charge_e": 1.1}, "host_atoms_well_off_their_sites": 3, "over_the_lowest_form_eV": {"r²SCAN": 0.55}}, {"form": "F", "atoms_between_sites": ["Si", "Ti"], "Ti_atom_farthest_off_a_site": {"height_A": 0.62, "neighbours_A": {"Si": [2.34, 2.36, 2.38, 2.43, 2.72, 2.74], "Ti": [2.54, 2.7]}, "next_atom_beyond_those_A": 3.01, "Voronoi_volume_A3": 13.1, "from_the_nearest_Ti_site_A": 2.33, "Bader_charge_e": 0.94}, "host_atoms_well_off_their_sites": 2, "over_the_lowest_form_eV": {"r²SCAN": 0.86}}, {"form": "G", "atoms_between_sites": ["Si", "Si", "Si", "Ti"], "Ti_atom_farthest_off_a_site": {"height_A": 3.98, "neighbours_A": {"Si": [2.41, 2.43, 2.66, 2.68, 2.68, 2.7], "Ti": [2.56, 2.56]}, "next_atom_beyond_those_A": 3.25, "Voronoi_volume_A3": 14.5, "from_the_nearest_Ti_site_A": 2.28, "Bader_charge_e": 0.95}, "host_atoms_well_off_their_sites": 4, "over_the_lowest_form_eV": {"r²SCAN": 0.97}}, {"form": "H", "atoms_between_sites": ["Si", "Si", "Ti"], "Ti_atom_farthest_off_a_site": {"height_A": 0.27, "neighbours_A": {"Ti": [2.26, 2.65], "Si": [2.35, 2.5, 2.51, 2.63, 2.67, 2.81]}, "next_atom_beyond_those_A": 2.89, "Voronoi_volume_A3": 13.3, "from_the_nearest_Ti_site_A": 1.7, "Bader_charge_e": 0.89, "moment_muB": 0.29}, "host_atoms_well_off_their_sites": 2, "over_the_lowest_form_eV": {"r²SCAN": 0.98}}, {"form": "I", "atoms_between_sites": ["Si", "Si", "Ti"], "Ti_atom_farthest_off_a_site": {"height_A": 2.79, "neighbours_A": {"Si": [2.34, 2.4, 2.59, 2.67, 2.67, 2.71], "Ti": [2.49, 2.54]}, "next_atom_beyond_those_A": 3.31, "Voronoi_volume_A3": 13.9, "from_the_nearest_Ti_site_A": 2.29}, "host_atoms_well_off_their_sites": 3, "over_the_lowest_form_eV": {"r²SCAN": 1.01}}, {"form": "J", "atoms_between_sites": ["Si", "Si", "Si", "Ti"], "Ti_atom_farthest_off_a_site": {"height_A": 3.67, "neighbours_A": {"Si": [2.39, 2.4, 2.66, 2.67, 2.72, 2.76], "Ti": [2.58, 2.65]}, "next_atom_beyond_those_A": 3.08, "Voronoi_volume_A3": 14.5, "from_the_nearest_Ti_site_A": 2.15, "Bader_charge_e": 0.96}, "host_atoms_well_off_their_sites": 3, "over_the_lowest_form_eV": {"r²SCAN": 1.11}}, {"form": "K", "antisites": ["Ti on Si"], "atoms_between_sites": ["Si", "Si"], "Ti_atom_farthest_off_a_site": {"height_A": 0.08, "neighbours_A": {"Si": [2.39, 2.45, 2.5, 2.65, 2.87, 2.87, 2.97], "Ti": [2.62, 2.71, 2.9]}, "next_atom_beyond_those_A": 3.17, "Voronoi_volume_A3": 14.6, "from_the_nearest_Ti_site_A": 2.47, "Bader_charge_e": 1.06}, "host_atoms_well_off_their_sites": 3, "over_the_lowest_form_eV": {"r²SCAN": 1.13}}, {"form": "L", "atoms_between_sites": ["Si", "Si", "Ti"], "Ti_atom_farthest_off_a_site": {"height_A": 0.28, "neighbours_A": {"Si": [2.4, 2.45, 2.48, 2.5, 2.68, 2.78, 2.84], "Ti": [2.63, 2.64, 2.9]}, "next_atom_beyond_those_A": 3.39, "Voronoi_volume_A3": 13.7, "from_the_nearest_Ti_site_A": 2.29}, "host_atoms_well_off_their_sites": 3, "over_the_lowest_form_eV": {"r²SCAN": 1.31}}, {"form": "M", "atoms_between_sites": ["Si", "Ti"], "Ti_atom_farthest_off_a_site": {"height_A": 2.25, "neighbours_A": {"Si": [2.31, 2.31, 2.49, 2.59, 2.62, 2.68], "Ti": [2.47, 2.73]}, "next_atom_beyond_those_A": 2.9, "Voronoi_volume_A3": 13.2, "from_the_nearest_Ti_site_A": 2.23}, "host_atoms_well_off_their_sites": 2, "over_the_lowest_form_eV": {"r²SCAN": 1.36}}, {"form": "N", "atoms_between_sites": ["Si", "Si", "Ti"], "Ti_atom_farthest_off_a_site": {"height_A": 0.25, "neighbours_A": {"Si": [2.4, 2.49, 2.52, 2.6, 2.67, 2.79, 2.82, 3.01], "Ti": [2.5, 2.76, 3.01]}, "next_atom_beyond_those_A": 3.28, "Voronoi_volume_A3": 13.9, "from_the_nearest_Ti_site_A": 2.14}, "host_atoms_well_off_their_sites": 2, "over_the_lowest_form_eV": {"r²SCAN": 1.51}}], "main_hops": [{"hop": 1, "between_forms": ["F", "B"], "atoms_that_move_A": [["Ti", 2.48], ["Si", 1.0], ["Si", 0.9]], "Ti_at_the_top": {"height_A": 0.06, "neighbours_A": {"Si": [2.35, 2.36, 2.48, 2.5, 2.68, 2.79], "Ti": [2.66, 2.76, 2.93]}, "next_atom_beyond_those_A": 3.06, "Voronoi_volume_A3": 13.9, "Bader_charge_e": 1.0}, "top_over_its_two_ends_eV": {"r²SCAN": [0.56, 1.11]}, "top_over_the_lowest_form_eV": {"r²SCAN": 1.42}}, {"hop": 2, "between_forms": ["L", "K"], "atoms_that_move_A": [["Si", 2.63]], "Si_at_the_top": {"height_A": 1.37, "neighbours_A": {"Si": [2.19, 2.23, 2.35], "Ti": [2.37, 2.49, 2.57, 2.61]}, "next_atom_beyond_those_A": 3.1, "Voronoi_volume_A3": 12.7, "Bader_charge_e": -1.09}, "top_over_its_two_ends_eV": {"r²SCAN": [0.22, 0.4]}, "top_over_the_lowest_form_eV": {"r²SCAN": 1.53}}, {"hop": 3, "between_forms": ["L", "N"], "atoms_that_move_A": [["Si", 1.16], ["Si", 1.04], ["Si", 1.01]], "Si_at_the_top": {"height_A": 1.51, "neighbours_A": {"Si": [2.25, 2.27, 2.45, 2.9], "Ti": [2.39, 2.52, 2.54, 2.72]}, "next_atom_beyond_those_A": 3.2, "Voronoi_volume_A3": 13.2, "Bader_charge_e": -0.73}, "top_over_its_two_ends_eV": {"r²SCAN": [0.28, 0.07]}, "top_over_the_lowest_form_eV": {"r²SCAN": 1.58}}, {"hop": 4, "between_forms": ["N", "F"], "atoms_that_move_A": [["Ti", 1.82], ["Si", 1.68], ["Si", 1.39], ["Si", 0.91]], "Ti_at_the_top": {"height_A": 0.57, "neighbours_A": {"Si": [2.4, 2.41, 2.46, 2.54, 2.6, 2.85], "Ti": [2.5, 2.64]}, "next_atom_beyond_those_A": 3.19, "Voronoi_volume_A3": 13.9, "Bader_charge_e": 0.95, "moment_muB": 0.37}, "top_over_its_two_ends_eV": {"r²SCAN": [0.25, 0.9]}, "top_over_the_lowest_form_eV": {"r²SCAN": 1.77}}, {"hop": 5, "between_forms": ["M", "F"], "atoms_that_move_A": [["Ti", 2.66], ["Si", 1.73], ["Si", 1.17]], "Ti_at_the_top": {"height_A": 1.84, "neighbours_A": {"Si": [2.31, 2.4, 2.57, 2.61, 2.82, 2.88], "Ti": [2.39, 2.76, 2.94]}, "next_atom_beyond_those_A": 2.96, "Voronoi_volume_A3": 13.8}, "top_over_its_two_ends_eV": {"r²SCAN": [0.41, 0.91]}, "top_over_the_lowest_form_eV": {"r²SCAN": 1.77}}, {"hop": 6, "between_forms": ["I", "M"], "atoms_that_move_A": [["Ti", 1.98], ["Si", 1.56], ["Si", 1.21], ["Si", 1.09]], "Ti_at_the_top": {"height_A": 2.58, "neighbours_A": {"Si": [2.36, 2.47, 2.51, 2.55, 3.01, 3.01], "Ti": [2.51, 2.78, 2.89]}, "next_atom_beyond_those_A": 3.2, "Voronoi_volume_A3": 14.7}, "top_over_its_two_ends_eV": {"r²SCAN": [1.02, 0.67]}, "top_over_the_lowest_form_eV": {"r²SCAN": 2.03}}, {"hop": 7, "between_forms": ["E", "F"], "atoms_that_move_A": [["Si", 2.1], ["Ti", 2.08], ["Si", 1.71], ["Si", 1.0]], "Si_at_the_top": {"height_A": 1.5, "neighbours_A": {"Si": [2.22, 2.47, 2.48, 2.62], "Ti": [2.3, 2.39, 2.65, 2.73]}, "next_atom_beyond_those_A": 2.98, "Voronoi_volume_A3": 12.7, "moment_muB": 0.01}, "top_over_its_two_ends_eV": {"r²SCAN": [1.57, 1.26]}, "top_over_the_lowest_form_eV": {"r²SCAN": 2.12}}, {"hop": 8, "between_forms": ["I", "J"], "atoms_that_move_A": [["Ti", 2.32], ["Si", 1.29], ["Si", 1.16], ["Si", 1.15], ["Si", 1.04]], "Ti_at_the_top": {"height_A": 2.94, "neighbours_A": {"Si": [2.26, 2.32, 2.39, 2.52], "Ti": [2.5, 2.75, 2.78]}, "next_atom_beyond_those_A": 2.87, "Voronoi_volume_A3": 13.4}, "top_over_its_two_ends_eV": {"r²SCAN": [1.11, 1.02]}, "top_over_the_lowest_form_eV": {"r²SCAN": 2.12}}], "lowest_route_along_[10-1]": {"hops_in_a_repeat": 6, "repeat_A": {"[10-1]": 4.89, "normal to [10-1]": 0.0}, "highest_hop": 4, "migration_barrier_eV": {"r²SCAN": 1.77, "PBEsol": 1.62, "RPBE": 1.55}}, "lowest_route_along_the_normal_to_[10-1]": {"hops_in_a_repeat": 6, "repeat_A": {"[10-1]": 3.51, "normal to [10-1]": 7.48}, "highest_hop": 8, "migration_barrier_eV": {"r²SCAN": 2.12, "PBEsol": 1.95, "RPBE": 1.87}}}], "result": {"in the perfect crystal": {"migration_barrier_eV": {"r²SCAN": 1.08, "PBEsol": 1.09, "RPBE": 0.95}}, "along [10-1]": {"migration_barrier_eV": {"r²SCAN": 1.77, "PBEsol": 1.62, "RPBE": 1.55}}, "along the normal to [10-1]": {"migration_barrier_eV": {"r²SCAN": 2.12, "PBEsol": 1.95, "RPBE": 1.87}}, "segregation_energy_eV_negative_if_bound": {"r²SCAN": -0.96, "PBEsol": -0.95, "RPBE": -0.89}, "easiest_top_over_the_lowest_state_in_the_perfect_crystal_eV": {"r²SCAN": 0.81, "PBEsol": 0.68, "RPBE": 0.66}, "easiest_direction_less_the_perfect_crystal_eV": {"r²SCAN": 0.69, "PBEsol": 0.53, "RPBE": 0.6}, "agreement": "The methods agree on the sign. In r²SCAN, PBEsol and RPBE the migration barrier is higher along the boundary. They span 0.16 eV, or 23% of the largest.", "with_the_segregation_energy_counted": {"about": "That difference plus the segregation energy is the change in the activation energy of the flux that this defect carries, while it's dilute and in equilibrium with the perfect crystal. A strongly bound one soon fills its sites, and then gains less. Another defect may carry more.", "easiest_direction_less_the_perfect_crystal_eV": {"r²SCAN": -0.27, "PBEsol": -0.41, "RPBE": -0.29}, "agreement": "The methods agree on the sign. In r²SCAN, PBEsol and RPBE that flux has a lower activation energy along the boundary. They span 0.14 eV, or 34% of the largest."}, "log10_rates": {"about": "The common logarithm of (kT/h) exp(−E/kT), per second, with that migration barrier as E. The prefactor is assumed, and entropies and correlation are left out, so it may be off by a few powers of ten. It's for a defect that is already there.", "at_100_C": {"easiest direction": {"r²SCAN": -11.0, "PBEsol": -9.0, "RPBE": -8.0, "spread": 3.0}, "perfect crystal": {"r²SCAN": -1.7, "PBEsol": -1.8, "RPBE": 0.1, "spread": 1.9}}, "at_400_C": {"easiest direction": {"r²SCAN": -0.1, "PBEsol": 1.0, "RPBE": 1.5, "spread": 1.6}, "perfect crystal": {"r²SCAN": 5.1, "PBEsol": 5.0, "RPBE": 6.0, "spread": 1.0}}}}, "structures": {"of": "the Ti interstitial, at the boundary, relaxed in r²SCAN", "cell_A": [[6.2638, 7.4844, 0.0], [-3.5063, 7.4844, 0.0], [0.0, 0.0, 27.4326]], "boundary_at_z_A": 13.72, "symbols": "Si Si Si Si Si Si Si Si Si Si Si Si Si Si Si Si Ti Ti Ti Ti Ti Ti Ti Ti Si Si Si Si Si Si Si Si Si Si Si Si Si Si Si Si Si Si Si Si Si Si Si Si Si Si Si Si Si Si Si Si Si Si Si Si Si Si Si Si Si Si Si Si Si Si Si Si Si Si Si Si Si Si Si Si Si Si Si Si Si Si Si Si Si Si Si Si Si Si Si Si Si Si Si Si Si Si Si Si Ti Ti Ti Ti Ti Ti Ti Ti Ti Ti Ti Ti Ti Ti Ti Ti Ti Ti Ti Ti Ti Ti Ti Ti Ti Ti Ti Ti Ti Ti Ti Ti Ti Ti Ti Ti Ti Ti Ti Ti Ti", "lowest_form_A": [[5.22, 5.35, 0.4], [2.6, 0.58, 0.45], [0.2, 0.77, 0.92], [3.83, 3.39, 1.12], [1.33, 4.38, 25.55], [2.51, 1.89, 25.68], [2.54, 6.44, 25.9], [4.92, 1.69, 26.01], [6.6, 12.84, 0.4], [3.98, 8.06, 0.45], [1.58, 8.26, 0.92], [5.21, 10.88, 1.12], [2.71, 11.86, 25.55], [3.89, 9.37, 25.68], [3.92, 13.92, 25.9], [6.3, 9.17, 26.01], [1.4, 2.96, 0.41], [2.74, 5.87, 0.96], [4.99, 6.91, 25.63], [3.79, 4.06, 26.09], [2.78, 10.45, 0.41], [4.12, 13.36, 0.96], [6.37, 14.4, 25.63], [5.17, 11.55, 26.09], [2.58, 1.95, 2.65], [1.45, 4.5, 2.72], [3.89, 4.84, 3.21], [2.69, 7.37, 3.27], [1.43, 6.0, 4.93], [3.78, 1.04, 4.97], [1.34, 1.37, 5.45], [5.05, 3.92, 5.53], [3.79, 2.52, 7.16], [2.61, 5.05, 7.25], [5.05, 5.4, 7.74], [2.51, 0.43, 7.78], [2.63, 6.53, 9.46], [4.94, 1.58, 9.48], [2.45, 1.93, 9.92], [1.33, 4.39, 9.99], [5.0, 3.31, 11.76], [3.78, 5.63, 11.95], [3.78, 1.37, 11.94], [1.43, 5.67, 12.04], [0.99, 1.93, 14.04], [3.39, 7.0, 14.04], [5.39, 6.72, 15.16], [2.44, 4.0, 14.85], [3.65, 5.43, 16.46], [4.81, 2.94, 16.45], [2.37, 2.61, 16.97], [3.55, 0.13, 17.06], [4.83, 1.5, 18.72], [2.48, 6.44, 18.81], [4.93, 6.08, 19.29], [1.22, 3.58, 19.35], [2.5, 4.98, 20.98], [3.66, 2.45, 21.05], [1.23, 2.1, 21.56], [3.77, 7.06, 21.62], [3.66, 0.97, 23.27], [1.35, 5.94, 23.3], [3.8, 5.58, 23.79], [4.94, 3.07, 23.85], [3.96, 9.43, 2.65], [2.83, 11.99, 2.72], [5.27, 12.32, 3.2], [4.07, 14.86, 3.26], [2.81, 13.48, 4.92], [5.16, 8.52, 4.97], [2.71, 8.86, 5.47], [6.42, 11.4, 5.52], [5.15, 9.99, 7.15], [3.99, 12.53, 7.23], [6.42, 12.88, 7.73], [3.89, 7.92, 7.81], [3.99, 14.02, 9.44], [6.29, 9.05, 9.47], [3.87, 9.42, 10.03], [2.74, 11.96, 10.03], [6.33, 10.58, 11.72], [5.06, 12.97, 11.72], [5.17, 8.57, 12.25], [2.64, 13.35, 12.18], [2.36, 9.53, 14.05], [6.16, 14.45, 13.19], [7.51, 14.0, 15.01], [3.8, 11.39, 14.92], [5.11, 13.05, 16.41], [6.2, 10.44, 16.48], [3.76, 10.12, 17.02], [4.91, 7.65, 17.26], [6.23, 9.01, 18.77], [3.87, 13.92, 18.77], [6.31, 13.59, 19.29], [2.6, 11.06, 19.34], [3.88, 12.46, 20.97], [5.04, 9.93, 21.06], [2.6, 9.59, 21.56], [5.15, 14.54, 21.62], [5.04, 8.46, 23.27], [2.73, 13.42, 23.3], [5.18, 13.07, 23.79], [6.32, 10.55, 23.86], [5.13, 6.97, 2.61], [5.04, 2.38, 3.21], [2.6, 3.52, 4.96], [3.87, 6.39, 5.5], [0.07, 0.04, 7.2], [1.33, 2.9, 7.74], [3.79, 4.06, 9.47], [5.06, 6.93, 10.11], [1.36, 0.55, 11.76], [2.48, 3.44, 12.35], [4.87, 4.52, 14.11], [3.46, 1.51, 14.69], [1.06, 0.48, 16.46], [1.24, 5.04, 17.06], [3.66, 3.95, 18.73], [2.39, 1.1, 19.31], [6.21, 7.45, 21.02], [4.94, 4.58, 21.58], [2.5, 3.45, 23.27], [1.22, 0.6, 23.88], [6.52, 14.46, 2.61], [6.42, 9.86, 3.21], [3.98, 11.01, 4.95], [5.25, 13.88, 5.49], [1.45, 7.52, 7.22], [2.72, 10.4, 7.77], [5.15, 11.52, 9.44], [6.43, 14.41, 10.11], [2.68, 8.08, 11.8], [3.87, 10.92, 12.39], [6.28, 11.95, 14.07], [4.83, 9.09, 14.78], [2.5, 8.01, 16.46], [2.63, 12.58, 16.99], [5.05, 11.47, 18.72], [3.76, 8.58, 19.33], [7.59, 14.94, 21.02], [6.32, 12.06, 21.59], [3.88, 10.94, 23.27], [2.6, 8.08, 23.88], [1.28, -1.2, 14.16]], "top_of_the_easiest_route_A": [[5.22, 5.35, 0.4], [2.6, 0.58, 0.45], [0.2, 0.77, 0.92], [3.83, 3.39, 1.12], [1.33, 4.38, 25.55], [2.51, 1.89, 25.68], [2.54, 6.44, 25.9], [4.92, 1.69, 26.01], [6.6, 12.84, 0.4], [3.98, 8.06, 0.45], [1.58, 8.26, 0.92], [5.21, 10.88, 1.12], [2.71, 11.86, 25.55], [3.89, 9.37, 25.68], [3.92, 13.92, 25.9], [6.3, 9.17, 26.01], [1.4, 2.96, 0.41], [2.74, 5.87, 0.96], [4.99, 6.91, 25.63], [3.79, 4.06, 26.09], [2.78, 10.45, 0.41], [4.12, 13.36, 0.96], [6.37, 14.4, 25.63], [5.17, 11.55, 26.09], [2.57, 1.94, 2.64], [1.44, 4.5, 2.71], [3.87, 4.83, 3.19], [2.67, 7.36, 3.25], [1.4, 5.98, 4.91], [3.76, 1.03, 4.95], [1.31, 1.36, 5.46], [5.02, 3.9, 5.49], [3.73, 2.49, 7.12], [2.58, 5.03, 7.21], [5.02, 5.36, 7.7], [2.48, 0.41, 7.81], [2.56, 6.47, 9.38], [4.78, 1.56, 9.4], [2.47, 1.96, 10.07], [1.31, 4.41, 10.04], [4.94, 3.04, 11.76], [3.74, 5.54, 11.76], [3.74, 1.03, 12.26], [1.27, 5.83, 12.17], [0.98, 1.98, 14.04], [2.85, 6.25, 14.07], [6.06, 6.66, 14.96], [2.42, 3.95, 14.97], [3.74, 5.54, 16.46], [4.86, 3.0, 16.48], [2.45, 2.65, 17.06], [3.61, 0.15, 17.18], [4.89, 1.54, 18.76], [2.53, 6.48, 18.8], [4.97, 6.14, 19.3], [1.26, 3.61, 19.36], [2.53, 5.0, 20.99], [3.69, 2.46, 21.07], [1.25, 2.11, 21.57], [3.79, 7.08, 21.63], [3.67, 0.98, 23.28], [1.36, 5.95, 23.31], [3.81, 5.59, 23.79], [4.95, 3.08, 23.86], [3.95, 9.43, 2.64], [2.82, 11.98, 2.71], [5.25, 12.31, 3.21], [4.06, 14.85, 3.27], [2.79, 13.46, 4.92], [5.14, 8.51, 4.95], [2.69, 8.84, 5.43], [6.4, 11.38, 5.52], [5.14, 9.98, 7.14], [3.97, 12.51, 7.24], [6.4, 12.85, 7.75], [3.86, 7.88, 7.72], [3.99, 13.94, 9.46], [6.45, 8.91, 9.37], [3.6, 9.38, 9.71], [2.67, 11.9, 10.09], [6.38, 10.84, 11.9], [5.12, 13.14, 11.99], [5.14, 9.04, 11.33], [2.74, 13.26, 12.22], [2.55, 9.25, 14.0], [4.88, 14.5, 14.14], [7.07, 14.23, 15.02], [3.81, 11.57, 14.92], [5.08, 13.01, 16.48], [6.28, 10.5, 16.59], [3.77, 10.17, 17.04], [4.98, 7.6, 17.14], [6.25, 9.0, 18.78], [3.9, 13.95, 18.83], [6.35, 13.61, 19.3], [2.64, 11.09, 19.36], [3.9, 12.48, 21.0], [5.07, 9.94, 21.08], [2.63, 9.6, 21.57], [5.17, 14.56, 21.63], [5.05, 8.46, 23.29], [2.74, 13.43, 23.32], [5.19, 13.07, 23.79], [6.33, 10.56, 23.86], [5.13, 6.96, 2.6], [5.02, 2.37, 3.2], [2.58, 3.5, 4.93], [3.85, 6.37, 5.46], [0.04, 0.01, 7.2], [1.31, 2.9, 7.76], [3.75, 4.05, 9.45], [5.01, 6.86, 10.02], [1.25, 0.58, 11.78], [2.5, 3.45, 12.42], [4.87, 4.51, 14.1], [3.52, 1.65, 14.78], [1.19, 0.54, 16.5], [1.27, 5.12, 17.06], [3.71, 4.0, 18.76], [2.43, 1.12, 19.33], [6.23, 7.47, 21.05], [4.97, 4.6, 21.6], [2.52, 3.47, 23.28], [1.23, 0.6, 23.89], [6.5, 14.45, 2.6], [6.4, 9.86, 3.2], [3.96, 10.99, 4.95], [5.23, 13.86, 5.5], [1.4, 7.5, 7.18], [2.66, 10.39, 7.7], [5.12, 11.47, 9.51], [6.4, 14.38, 10.1], [4.66, 7.54, 13.14], [3.84, 10.92, 12.42], [6.26, 12.01, 14.18], [4.99, 9.2, 14.99], [2.54, 8.0, 16.39], [2.64, 12.6, 17.06], [5.08, 11.48, 18.79], [3.81, 8.6, 19.34], [7.61, 14.96, 21.04], [6.35, 12.08, 21.6], [3.89, 10.95, 23.28], [2.61, 8.09, 23.89], [2.59, 8.01, 11.57]]}, "notes_on_the_results": {"doubts": ["For the Ti interstitial, at the boundary: its route along [10-1] passes a form with an atom on another element's site, and such routes weren't sought systematically.", "For the Ti interstitial, at the boundary: its route along the normal to [10-1] passes a form with an atom on another element's site, and such routes weren't sought systematically.", "For the Ti interstitial, at the boundary: its highest hop along the normal to [10-1] moves 5 atoms at once, by 7.0 Å in all, in a cell only 8.3 Å wide, so its barrier may depend on that width.", "For the Ti interstitial, in the perfect crystal: its route in any direction passes a form with an atom on another element's site, and such routes weren't sought systematically."]}, "run_times": ["search for forms and paths on the learned potential PET-MAD (145 atoms): 6,123 s on 16 vCPUs (Intel Xeon).", "r²SCAN relaxations of forms, paths and saddles in the DFT code, 47 runs (97 to 145 atoms): 78 to 2,636 s each on 8 vCPUs (AMD EPYC, Intel Xeon).", "search for forms and paths on the learned potential PET-MAD, 19 runs (97 to 145 atoms): 3 to 2,618 s each on 8 vCPUs (AMD EPYC).", "r²SCAN single point, with a search for lower electronic states, in the DFT code, 20 runs (145 atoms): 266 to 2,992 s each on 16 vCPUs (AMD EPYC, Intel Xeon).", "r²SCAN single point, with a search for lower electronic states, in the DFT code, 4 runs (145 to 385 atoms): 32 to 77 s each on one H100.", "PBEsol stresses of the perfect crystal, for its lattice, in the DFT code (6 atoms): 76 s on 16 vCPUs (AMD EPYC).", "PBEsol single point, with a search for lower electronic states, in the DFT code, 3 runs (145 atoms): 22 to 26 s each on one H100.", "PBEsol single point, with a search for lower electronic states, in the DFT code (145 atoms): 562 s on 16 vCPUs (Intel Xeon).", "RPBE stresses of the perfect crystal, for its lattice, in the DFT code (6 atoms): 59 s on 16 vCPUs (AMD EPYC).", "RPBE single point, with a search for lower electronic states, in the DFT code, 3 runs (145 atoms): 18 to 28 s each on one H100.", "RPBE single point, with a search for lower electronic states, in the DFT code (145 atoms): 381 s on 16 vCPUs (AMD EPYC).", "r²SCAN single point, with a search for lower electronic states, in the DFT code (144 atoms): 28 s on one H200.", "PBEsol single point, with a search for lower electronic states, in the DFT code (144 atoms): 19 s on one H200.", "RPBE single point, with a search for lower electronic states, in the DFT code (144 atoms): 22 s on one H200.", "r²SCAN single point, with a search for lower electronic states, in the DFT code, 12 runs (96 to 97 atoms): 224 to 751 s each on 8 vCPUs (AMD EPYC, Intel Xeon).", "PBEsol single point, with a search for lower electronic states, in the DFT code, 4 runs (96 to 97 atoms): 115 to 339 s each on 8 vCPUs (AMD EPYC, Intel Xeon).", "RPBE single point, with a search for lower electronic states, in the DFT code, 4 runs (96 to 97 atoms): 99 to 324 s each on 8 vCPUs (AMD EPYC, Intel Xeon).", "r²SCAN relaxation (97 atoms): 70 s on 8 vCPUs (AMD EPYC).", "r²SCAN relaxation (385 atoms): 18 s on one H100."]}